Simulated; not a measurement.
{"reaction": "SiH2Cl2 + SiH2Cl2 → SiHCl2SiHCl2 + H2", "what": "Silylation in the gas: the SiHCl2 of SiH2Cl2 takes the place of H on Si, and that leaves with its H.", "about": "One reaction of two uncharged molecules in the gas. The first is a precursor for atomic layer or chemical vapour deposition, a fragment of one or the product of its earlier exchanges, and the other a co-reactant, etchant, by-product or radical that it may meet. Such reactions run where doses overlap, and are only analogues of those on a surface. The reaction was listed by rule, so the same pair may react faster in another way, and its molecules may never have been made. Each is taken as a monomer, though some, such as BH3 and many of Al's, dimerise. Formulas show which atoms are joined, and no multiple bonds.", "method": {"program": "PySCF 2.15.1, in Gaussian basis sets with density fitting. Elements beyond Kr have scalar-relativistic core potentials, and lighter ones no relativity.", "search": "The learned potential OrbMol-v2 searched each molecule's shapes, conformers and spins. It sought the path from random guesses with the bonds half made, and by drawing the free molecules together, and followed each saddle down on both sides. Isomers of one complex are taken to interconvert freely.", "structures": "The lowest few forms of each molecule and the lowest path's saddles were relaxed in ωB97X-D3(BJ), in def2-TZVP with def2-SVP on C and H. So were that path's intermediates, and the reactants' complex and the deepest one where the potential binds them by over 34 kJ/mol, in one whole spin. That functional also gave the harmonic vibrations (by finite differences), the dipoles, the Mayer bond orders and the Hirshfeld charges, whose free atoms are spherical, spin-restricted Hartree–Fock ones.", "energies": "Single points on those structures in def2-TZVPD, with no counterpoise correction. ωB97M-V is the main method, and each molecule has the spin that is lowest in it. Open shells are unrestricted, and so is a singlet saddle, pair's complex or molecule with a partly filled d shell, where ωB97X-D3(BJ) finds that lower. Those states were tested for stability only in that functional, from which the others start. The d⁰ molecules of Cr, Ru and Os were tested too, unless a doubt says otherwise, but are taken as open shells only where all four functionals prefer that by 8 kJ/mol or more, since exact exchange favours it. Other singlet molecules are restricted and untested. r²SCAN has no exact exchange, and usually puts barriers too low. Spin–orbit coupling is left out, but for the levels of free O, OH and halogen atoms, which are from separate first-order PBE0 runs in our DFT code.", "CCSD(T)": "On restricted Hartree–Fock orbitals with a frozen core, in def2-TZVPP, plus MP2's change on going to def2-QZVPP. It isn't extrapolated to a complete basis. Transition metals' outer s and p shells, and the d shells of Ga to Br and In to I, are correlated in these valence bases with no counterpoise correction, which overbinds their saddles and complexes (by up to 26 kJ/mol, or 39%, in a few tests in MP2).", "thermal_terms": "Ideal gases at 1 bar, of rigid rotors with unscaled harmonic vibrations, each in one conformer. The entropy of modes under about 100 cm⁻¹ is damped by Grimme's formula. All the methods share these terms.", "rates": "Transition-state theory from the free reactants over each saddle, with Eckart's tunnelling. That is in series with their meeting, as hard spheres 5 Å across, and with the products' parting, by detailed balance with such a meeting (or for a single product, with its falling apart at kT/h). They're forward rates, in the limit of high pressure, with any complex in a steady state. An error of 10 kJ/mol changes one eightfold at 300 °C. The shared entropies' error can be tenfold too, and isn't in the spread."}, "known_errors": ["Against measurements on small molecules, ωB97M-V missed three of our five marks. Its reaction enthalpies are off by 7 kJ/mol on average (8%) in 27 cases with no transition metal, which passed, and by 20 (24%) in 14 with one, which missed. Its 16 rates of abstraction are off threefold on average, which passed. Its 12 other rates are off twentyfold, and their changes between like cases by 106%, which missed. The worst are its only two of transition metals: Ti(NMe2)4 with NH3 is ten million times too slow, for no known reason, and Fe(CO)4 with H2, which changes spin, 20,000 times too fast. Its 20 activation energies are off by 7 kJ/mol (42%), which missed. In that order CCSD(T), which lacks that Ti case, is off by 6%, 16%, elevenfold, eightfold and 21%. Four more cases have no calculated rate. Nearly all the rates are of silanes and germanes, and none is of Mo, W, Ru, Rh or Ir, nor of an exchange between centres, a silylation, an addition to an oxo or a transfer of O.", "In 47 random cases with a rate, most of them small, a separate search from other random starts gave one over ten times higher in 1 (2%), by 300,000 times, and over ten times lower in 2.", "DFT refines only the potential's lowest saddle for a stage, unless that fails. "], "molecules": {"SiH2Cl2": {"spin": "singlet", "reacting_bonds": ["Si–H 1.47 Å, order 0.94", "H–Si 1.47 Å, order 0.94"], "charges_e": ["Si +0.35"], "dipole_D": 1.23, "symmetry_number": 2}, "SiHCl2SiHCl2": {"spin": "singlet", "reacting_bonds": ["Si–Si 2.32 Å, order 0.90"], "charges_e": ["Si +0.26"], "dipole_D": 0.0, "symmetry_number": 2}, "H2": {"spin": "singlet", "reacting_bonds": ["H–H 0.76 Å, order 1.00"], "dipole_D": 0.0, "symmetry_number": 2}}, "reaction_enthalpy_at_298_K_kJ_mol": {"ωB97M-V": 21.7, "PW6B95-D3(BJ)": 13.3, "PBE0-D3(BJ)": 7.8, "r²SCAN-D4": 10.8, "CCSD(T)": 20.3, "range": "13.9 kJ/mol, 94% of their mean size", "signs": "agree"}, "of_which_zero_point_kJ_mol": -15.0, "reaction_entropy_at_298_K_J_mol_K": -41.6, "ωB97M-V_reaction_free_energy_at_1_bar_kJ_mol": {"100 °C": 37.9, "200 °C": 42.6, "300 °C": 47.0, "400 °C": 51.3}, "paths": [{"whole_spin": "singlet", "tries": 192, "path": "The lowest found. A lower one may exist.", "stages": [{"saddle_between": "the reactants' complex and the products' complex, by descents in DFT", "imaginary_mode_cm-1": "1391i", "enthalpy_over_the_free_reactants_at_298_K_kJ_mol": {"ωB97M-V": 280.2, "PW6B95-D3(BJ)": 263.2, "PBE0-D3(BJ)": 246.4, "r²SCAN-D4": 248.4, "CCSD(T)": 288.3, "range": "41.9 kJ/mol, 16% of their mean size", "signs": "agree"}, "of_which_zero_point_kJ_mol": -2.8, "entropy_at_298_K_J_mol_K": -154.3, "parting": ["Si–H 1.64 Å, order 0.53", "H–Si 1.82 Å, order 0.28"], "forming": ["Si–Si 2.59 Å, order 0.51", "H–H 1.14 Å, order 0.26"], "other_bonds_between_the_two": ["Si–H 1.57 Å, order 0.41"], "charge_on_the_first_reactants_atoms_e": -0.04, "structure_Å": "Cl 0.00 0.00 0.00; Si 1.55 -0.19 -1.43; H 2.77 -0.87 -2.29; H 2.33 1.04 -1.25; Cl 0.34 -0.55 -3.05; Cl 4.46 -2.14 0.42; Si 2.49 -1.55 0.56; H 2.65 -1.29 -1.23; H 2.38 -0.63 1.70; Cl 1.34 -3.21 0.83"}]}], "rates": {"°C": [100, 200, 300, 400], "log10_rate_constant_cm3_per_molecule_and_s": {"ωB97M-V": [-53.1, -45.0, -39.7, -35.8], "PW6B95-D3(BJ)": [-50.7, -43.1, -38.1, -34.5], "PBE0-D3(BJ)": [-48.3, -41.3, -36.6, -33.2], "r²SCAN-D4": [-48.6, -41.5, -36.8, -33.4], "CCSD(T)": [-54.2, -45.9, -40.4, -36.5], "range": [5.9, 4.6, 3.8, 3.3]}, "ωB97M-V_log10_chance_per_collision": [-43.3, -35.3, -29.9, -26.2], "ωB97M-V_limited_at_300_°C_by": "a saddle", "ωB97M-V_tunnelling_factor_at_the_highest_saddle": [5.2, 2.4, 1.8, 1.5]}, "run_times": ["search over shapes, conformers and spins, with the learned potential OrbMol-v2, 3 runs (2 to 8 atoms): 12 to 16 s each on 4 vCPUs (AMD EPYC, Intel Xeon).", "ωB97X-D3(BJ) relaxations and vibrations, and single points in four functionals, in PySCF, 2 runs (2 to 5 atoms): 8 to 66 s each on 4 vCPUs (AMD EPYC).", "ωB97X-D3(BJ) relaxations and vibrations, and single points in four functionals, in PySCF (8 atoms): 403 s on 8 vCPUs (AMD EPYC).", "search for a reaction's path, with the learned potential OrbMol-v2, 2 runs (10 atoms): 228 to 267 s each on 16 vCPUs (AMD EPYC, Intel Xeon).", "ωB97X-D3(BJ) saddle search and vibrations, and single points in four functionals, in PySCF (10 atoms): 1,077 s on 8 vCPUs (AMD EPYC).", "CCSD(T) in a triple-zeta basis, and MP2 in that and a quadruple-zeta one, in PySCF (10 atoms): 635 s on 16 vCPUs (AMD EPYC).", "CCSD(T) in a triple-zeta basis, and MP2 in that and a quadruple-zeta one, in PySCF, 2 runs (2 to 5 atoms): 4 to 63 s each on 4 vCPUs (AMD EPYC).", "CCSD(T) in a triple-zeta basis, and MP2 in that and a quadruple-zeta one, in PySCF (8 atoms): 663 s on 8 vCPUs (AMD EPYC)."]}